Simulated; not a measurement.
{"series": "Paramagnetic pairs with Al on a site of Y in bixbyite Y₂O₃, at the charge +1", "what_changes": "its partner (a small v is a vacancy)", "about": "These values are gathered from the members' own records, and the series may have further members that aren't given here. A pair of members is compared in the methods that have both. The methods disagree on it if two put it in opposite orders, each by more than any stated margin, and it's otherwise too close to tell if one is within that margin. Signs are counted likewise. A percentage is null where the mean size is within the margin. Agreement between methods doesn't show that they're right.", "quantities": [{"quantity": "the principal hyperfine coupling of ¹⁷O, for the shell and along the axis where it's largest in HSE06, in MHz", "methods_and_checks": ["These are calculated by DFT in VASP, in HSE06, a dielectric-dependent PBE0, r²SCAN and PBEsol, all at HSE06's static structure, with no spin–orbit coupling. Even in the hybrids, a small isotropic part can be off by tens of per cent or more for that reason, as each record's tests on radicals show. Each cell has one k-point. For the same spin density a coupling goes as 1/S. Against measured couplings, HSE06's median error in size was 7% for nuclei other than transition-metal guests' own, which passed our check, and 39% for those, which missed it: d³ and d⁵ ions were too small, and the d⁷ and d⁸ ions of Co, Ni and Cu too large."], "members": [{"member": "Al_Y, S = 1/2", "note": "on site 2 of Y's 2 kinds (6 O at a mean 2.28 Å in the crystal) and site 2 of Y's 2 kinds (6 O at a mean 2.28 Å in the crystal); perhaps not the lowest state", "HSE06": -297.0, "DD-PBE0": -301.0, "r²SCAN": -323.0, "PBEsol": -214.0}, {"member": "O_i, S = 1/2", "note": "on site 2 of Y's 2 kinds (6 O at a mean 2.28 Å in the crystal); never the lowest charge", "HSE06": -278.0, "DD-PBE0": -283.0, "r²SCAN": -284.0, "PBEsol": -183.0}, {"member": "v_O, S = 1/2", "note": "on site 2 of Y's 2 kinds (6 O at a mean 2.28 Å in the crystal)", "HSE06": -27.2, "DD-PBE0": -27.5, "r²SCAN": -30.6, "PBEsol": -25.8}], "agreement": {"margin": 1.0, "all methods": {"on_each_member's_sign": {"agree": 3, "disagree": 0}, "on_each_pair's_order": {"agree": 3, "disagree": 0}}, "DD-PBE0 against HSE06": {"on_each_member's_sign": {"agree": 3, "disagree": 0}, "on_each_pair's_order": {"agree": 3, "disagree": 0}, "mean_difference": -3.1, "mean_absolute_difference_as_percent_of_the_mean_size": 1.5, "mean_absolute_difference_in_changes_between_members_as_percent_of_their_mean_size": 1.7}, "r²SCAN against HSE06": {"on_each_member's_sign": {"agree": 3, "disagree": 0}, "on_each_pair's_order": {"agree": 3, "disagree": 0}, "mean_difference": -11.8, "mean_absolute_difference_as_percent_of_the_mean_size": 5.9, "mean_absolute_difference_in_changes_between_members_as_percent_of_their_mean_size": 8.4}, "PBEsol against HSE06": {"on_each_member's_sign": {"agree": 3, "disagree": 0}, "on_each_pair's_order": {"agree": 3, "disagree": 0}, "mean_difference": 59.8, "mean_absolute_difference_as_percent_of_the_mean_size": 29.8, "mean_absolute_difference_in_changes_between_members_as_percent_of_their_mean_size": 34.7}}}, {"quantity": "the principal hyperfine coupling of ⁸⁹Y, for the shell and along the axis where it's largest in HSE06, in MHz", "methods_and_checks": ["These are calculated by DFT in VASP, in HSE06, a dielectric-dependent PBE0, r²SCAN and PBEsol, all at HSE06's static structure, with no spin–orbit coupling. Even in the hybrids, a small isotropic part can be off by tens of per cent or more for that reason, as each record's tests on radicals show. Each cell has one k-point. For the same spin density a coupling goes as 1/S. Against measured couplings, HSE06's median error in size was 7% for nuclei other than transition-metal guests' own, which passed our check, and 39% for those, which missed it: d³ and d⁵ ions were too small, and the d⁷ and d⁸ ions of Co, Ni and Cu too large."], "members": [{"member": "Al_Y, S = 1/2", "note": "on site 2 of Y's 2 kinds (6 O at a mean 2.28 Å in the crystal) and site 2 of Y's 2 kinds (6 O at a mean 2.28 Å in the crystal); perhaps not the lowest state", "HSE06": 4.97, "DD-PBE0": 5.0, "r²SCAN": 5.65, "PBEsol": 4.27}, {"member": "O_i, S = 1/2", "note": "on site 2 of Y's 2 kinds (6 O at a mean 2.28 Å in the crystal); never the lowest charge", "HSE06": 6.53, "DD-PBE0": 6.64, "r²SCAN": 6.08, "PBEsol": 4.46}, {"member": "v_O, S = 1/2", "note": "on site 2 of Y's 2 kinds (6 O at a mean 2.28 Å in the crystal)", "HSE06": -96.6, "DD-PBE0": -96.9, "r²SCAN": -102.0, "PBEsol": -96.5}], "agreement": {"margin": 1.0, "all methods": {"on_each_member's_sign": {"agree": 3, "disagree": 0}, "on_each_pair's_order": {"agree": 2, "disagree": 0, "too_close_to_tell": 1}}, "DD-PBE0 against HSE06": {"on_each_member's_sign": {"agree": 3, "disagree": 0}, "on_each_pair's_order": {"agree": 3, "disagree": 0}, "mean_difference": -0.0533, "mean_absolute_difference_as_percent_of_the_mean_size": 0.4, "mean_absolute_difference_in_changes_between_members_as_percent_of_their_mean_size": 0.4}, "r²SCAN against HSE06": {"on_each_member's_sign": {"agree": 3, "disagree": 0}, "on_each_pair's_order": {"agree": 2, "disagree": 0, "too_close_to_tell": 1}, "mean_difference": -1.72, "mean_absolute_difference_as_percent_of_the_mean_size": 6.0, "mean_absolute_difference_in_changes_between_members_as_percent_of_their_mean_size": 5.9}, "PBEsol against HSE06": {"on_each_member's_sign": {"agree": 3, "disagree": 0}, "on_each_pair's_order": {"agree": 2, "disagree": 0, "too_close_to_tell": 1}, "mean_difference": -0.89, "mean_absolute_difference_as_percent_of_the_mean_size": 2.7, "mean_absolute_difference_in_changes_between_members_as_percent_of_their_mean_size": 2.1}}}]}